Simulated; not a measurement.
{"series": "Adsorption of the compounds MH4 on Ir(111), with a quarter layer of O in fcc hollows (2×2)", "what_changes": "the central atom M", "about": "These values are gathered from the members' own records, and the series may have further members that aren't given here. A pair of members is compared in the methods that have both. The methods disagree on it if two put it in opposite orders, each by more than any stated margin, and it's otherwise too close to tell if one is within that margin. Signs are counted likewise. A percentage is null where the mean size is within the margin. Agreement between methods doesn't show that they're right.", "quantities": [{"quantity": "adsorption energy, in eV", "methods_and_checks": ["Plane-wave PAW DFT, with one adsorbate in a periodic slab's cell. A learned potential proposed the poses, r²SCAN+rVV10 relaxed the best, and the other functionals took its lowest structure, which they relaxed again on metals and left as it was elsewhere, so another form may be lower in them. Each value is for the lowest structure found in which the adsorbate stays whole, counted from the clean slab and the free adsorbate, and is negative for binding. A member that reacted in every start, or in effect in its lowest structure, is missing. Reactions weren't searched for and no barrier was calculated, so a member with no remark on a lower product may be only metastable too. Members can also differ in their cell, as each one's coverage shows, and unlike surfaces in their slab's thickness and in how fully they're ended."], "members": [{"member": "CH4", "note": "1.0 per nm²; H partly bonded to the surface's Ir at 2.20 Å; its class is unchecked against measurements", "r²SCAN+rVV10": -0.28, "rev-vdW-DF2": -0.21, "vdW-DF2": -0.18}, {"member": "SiH4", "note": "1.0 per nm²; no bond to the surface; the search also met a lower product of a reaction, at -2.61 eV in r²SCAN+rVV10; its class is unchecked against measurements; its own record has a doubt", "r²SCAN+rVV10": -0.31, "vdW-DF2": -0.42}, {"member": "GeH4", "note": "1.0 per nm²; no bond to the surface; the search also met a lower product of a reaction, at -2.55 eV in r²SCAN+rVV10; its class is unchecked against measurements", "r²SCAN+rVV10": -0.32, "rev-vdW-DF2": -0.24, "vdW-DF2": -0.22}], "agreement": {"margin": 0.05, "all methods": {"on_each_member's_sign": {"agree": 3, "disagree": 0}, "on_each_pair's_order": {"agree": 0, "disagree": 0, "too_close_to_tell": 3}}, "vdW-DF2 against r²SCAN+rVV10": {"on_each_member's_sign": {"agree": 3, "disagree": 0}, "on_each_pair's_order": {"agree": 0, "disagree": 0, "too_close_to_tell": 3}, "mean_difference": 0.03, "mean_absolute_difference_as_percent_of_the_mean_size": 34.1, "mean_absolute_difference_in_changes_between_members_as_percent_of_their_mean_size": null}, "rev-vdW-DF2 against r²SCAN+rVV10": {"on_each_member's_sign": {"agree": 2, "disagree": 0}, "on_each_pair's_order": {"agree": 0, "disagree": 0, "too_close_to_tell": 1}, "mean_difference": 0.075, "mean_absolute_difference_as_percent_of_the_mean_size": 25.0, "mean_absolute_difference_in_changes_between_members_as_percent_of_their_mean_size": null}}}]}